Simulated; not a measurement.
{"series": "Adsorption of RuO4 on hydroxylated (0001) faces of semiconductors", "what_changes": "the compound", "about": "These values are gathered from the members' own records, and the series may have further members that aren't given here. A pair of members is compared in the methods that have both. The methods disagree on it if two put it in opposite orders, each by more than any stated margin, and it's otherwise too close to tell if one is within that margin. Signs are counted likewise. A percentage is null where the mean size is within the margin. Agreement between methods doesn't show that they're right.", "quantities": [{"quantity": "adsorption energy, in eV", "methods_and_checks": ["Plane-wave PAW DFT, with one adsorbate in a periodic slab's cell. A learned potential proposed the poses, r²SCAN+rVV10 relaxed the best, and the other functionals took its lowest structure, which they relaxed again on metals and left as it was elsewhere, so another form may be lower in them. Each value is for the lowest structure found in which the adsorbate stays whole, counted from the clean slab and the free adsorbate, and is negative for binding. A member that reacted in every start, or in effect in its lowest structure, is missing. Reactions weren't searched for and no barrier was calculated, so a member with no remark on a lower product may be only metastable too. Members can also differ in their cell, as each one's coverage shows, and unlike surfaces in their slab's thickness and in how fully they're ended."], "members": [{"member": "4H-SiC(0001), with one OH on each top Si atom", "note": "1.0 per nm²; hydrogen-bonded; its class is unchecked against measurements; its own record has a doubt", "r²SCAN+rVV10": -0.4, "rev-vdW-DF2": -0.28, "RPBE-D3": -0.34, "HSE06-D3": -0.41}, {"member": "GaN(0001), with OH on three in four of the top Ga atoms and H₂O on the rest", "note": "1.0 per nm²; hydrogen-bonded; counted from a metastable form of the clean slab; its class is unchecked against measurements", "r²SCAN+rVV10": -0.47, "rev-vdW-DF2": -0.31, "RPBE-D3": -0.35, "HSE06-D3": -0.45, "ωB97M-V": -0.39}, {"member": "hydroxylated wurtzite ZnO(0001), with 5.6 bridging OH per nm²", "note": "0.9 per nm²; O bonded to the surface's Zn at 2.08 Å, hydrogen-bonded, with 2 Zn–O bonds of the slab opened; its class is unchecked against measurements; its own record has a doubt", "r²SCAN+rVV10": -1.19, "rev-vdW-DF2": -0.84, "RPBE-D3": -1.09, "HSE06-D3": -0.58}], "agreement": {"margin": 0.05, "all methods": {"on_each_member's_sign": {"agree": 3, "disagree": 0}, "on_each_pair's_order": {"agree": 2, "disagree": 0, "too_close_to_tell": 1}}, "rev-vdW-DF2 against r²SCAN+rVV10": {"on_each_member's_sign": {"agree": 3, "disagree": 0}, "on_each_pair's_order": {"agree": 2, "disagree": 0, "too_close_to_tell": 1}, "mean_difference": 0.21, "mean_absolute_difference_as_percent_of_the_mean_size": 30.6, "mean_absolute_difference_in_changes_between_members_as_percent_of_their_mean_size": 29.1}, "RPBE-D3 against r²SCAN+rVV10": {"on_each_member's_sign": {"agree": 3, "disagree": 0}, "on_each_pair's_order": {"agree": 2, "disagree": 0, "too_close_to_tell": 1}, "mean_difference": 0.0933, "mean_absolute_difference_as_percent_of_the_mean_size": 13.6, "mean_absolute_difference_in_changes_between_members_as_percent_of_their_mean_size": 7.6}, "HSE06-D3 against r²SCAN+rVV10": {"on_each_member's_sign": {"agree": 3, "disagree": 0}, "on_each_pair's_order": {"agree": 2, "disagree": 0, "too_close_to_tell": 1}, "mean_difference": 0.207, "mean_absolute_difference_as_percent_of_the_mean_size": 31.1, "mean_absolute_difference_in_changes_between_members_as_percent_of_their_mean_size": 78.5}}}]}